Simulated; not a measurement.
{"material": "Pmc2₁ AlInN₂(010) [wurtzite (10-10)] on R-3m MgB₉N(0001)", "family": "junctions of semiconductors and insulators", "design": {"substrate": "MgB9N", "film": "AlInN2", "fit": 1}, "method": "One abrupt interface between two stoichiometric slabs in vacuum, at 0 K, with the film strained to the substrate. Indices are on the axes of each space group's standard setting. Each crystal was relaxed beforehand in r²SCAN+rVV10 in VASP. The learned potential PET-MAD ranked its faces and endings, and with D3 chose the arrangement, and but for magnetic metals and some other magnets set the film's thinning and inner displacements and each slab's far face, which DFT holds as they are. r²SCAN+rVV10 in our DFT code (PAW, 480 eV, dipole correction) relaxed up to 6 Å on each side of the interface, and the same atoms of each slab alone, for up to three pairs of endings. The values are those of the pair with the highest work of separation less the cost of its two cuts, which is the potential's less what the bare slabs gain in DFT. Band edges are those of the unstrained bulk crystals in HSE06, plus any spin–orbit shift from r²SCAN in VASP, lined up by the atoms' potentials in each slab's middle, and followed to the interface along any field there.", "check_against_measurements": {"summary": "The valence offsets were compared with published measurements on 103 pairs, whatever face was measured, and the conduction offsets on 40, many of them derived from measured gaps. They were 0.91 and 0.93 eV off (root mean square). Half of the valence offsets were within 0.38 eV, but 19 missed by over 1 eV, and the worst by 3.9 eV. Sorted afterwards, those with a face that is said to be made neutral by a partly filled plane, or with a warning of a field, did no better than predicting no change, and those with a gap of over 6 eV were about 1.2 eV off. The work and the dipole are unchecked. About a fifth of the library was added after this comparison: most of its magnets, ordered alloys and semimetals, every crystal of over 24 atoms, and those with Pr, Nd or a noble gas.", "properties": {"valence offset": {"bar": "missed, with a mean error in a change of 0.92 eV, against a bar of 0.35 and 1.76 for predicting no change", "least_change_taken_as_resolved": "0.95 eV"}, "conduction offset": {"bar": "missed, with a mean error in a change of 0.70 eV, against a bar of 0.35 and 1.42 for predicting no change", "least_change_taken_as_resolved": "0.95 eV"}}}, "known_limit": "Our DFT code often warns that a k-mesh, which is shifted off Γ, lacks the crystal's symmetry. For 107 bulk crystals with that warning, the HSE06 gaps were within 0.1 eV of VASP's. Its effect on the slabs is untested.", "warnings": ["Under this face, AlInN₂'s ordered cell has planes with unlike shares of In and Al, where a random alloy's are alike. So its bare levels and the values belong to this ordering and ending, and needn't be the alloy's.", "AlInN₂ is a small ordered cell, which stands for a crystal whose mixed atoms are usually disordered. Its gap and band edges may differ from a random one's by a few tenths of an eV.", "Nothing tests how far the two crystals would react in time, or whether this interface could be grown. Other faces, endings or oxygen contents can give very different values."], "caution": "Some of these results are doubtful; see the notes after them.", "substrate": {"formula": "MgB9N", "space_group": "R-3m", "lattice_lengths_A": [5.476, 5.476, 19.963], "face": "(0001)", "cells_in_the_ending": 1, "outer_planes_before_relaxing": "MgB₃, B₃ at 1.4 Å, N at 2.1 Å, B₃ at 2.4 Å", "on_the_relaxed_bare_face": "each element's outermost atom lies at a depth of 0.0 Å for B, 0.1 Å for Mg and 2.2 Å for N", "hse06_gap_eV": 2.35, "r2scan_rvv10_gap_without_spin_orbit_coupling_eV": 1.86, "spin_orbit_coupling_included": false, "bare_ionisation_energy_eV": 5.39, "bare_electron_affinity_eV": 3.04}, "film": {"formula": "AlInN2", "space_group": "Pmc2_1", "lattice_lengths_A": [3.288, 5.762, 5.368], "face": "(010)", "cells_in_the_ending": 1, "outer_planes_before_relaxing": "InN, AlN at 1.0 Å, AlN at 2.7 Å", "on_the_relaxed_bare_face": "each element's outermost atom lies at a depth of 0.0 Å for N, 0.2 Å for In and 0.8 Å for Al", "note": "The lattice lengths are the unstrained crystal's, and the bare levels the strained film's.", "hse06_gap_eV": 2.51, "r2scan_rvv10_gap_without_spin_orbit_coupling_eV": 1.75, "spin_orbit_coupling_included": true, "bare_ionisation_energy_eV": 6.12, "bare_electron_affinity_eV": 3.61}, "fit": "3 cells of AlInN₂(010) on 2 of MgB₉N(0001), with [001] along [1-210], in 51.9 Å² and 228 atoms; the film is strained by +2.0% and −3.9% in the plane and +0.9% along its normal", "values": {"valence_offset_eV": -1.38, "conduction_offset_eV": -1.22, "work_of_separation_J_per_m2": 2.37, "shortest_distance_across_A": 1.46, "interface_dipole_eV": -0.65, "alignment": "staggered (type II), with the lower conduction edge in AlInN₂ and the higher valence edge in MgB₉N"}, "standard_errors": {}, "definitions": {"valence_offset_eV": "The film's valence edge less the substrate's.", "conduction_offset_eV": "The film's conduction edge less the substrate's.", "work_of_separation_J_per_m2": "The energy to part the interface into two relaxed slabs, with the film still strained.", "shortest_distance_across_A": "The shortest distance between an atom of the substrate and one of the film.", "interface_dipole_eV": "How far joining raises the film's levels against the substrate's, from where a common vacuum level puts them."}, "search": ["the learned potential PET-MAD, with D3's dispersion, relaxed 32 placings, and has a work of separation of 2.60 J/m² for this one", "MgB₉N ends, before relaxing and in one cell of its face, in MgB₃, B₃ at 1.4 Å, N at 2.1 Å, B₃ at 2.4 Å", "AlInN₂ ends, before relaxing and in one cell of its face, in InN, AlN at 1.0 Å, AlN at 2.7 Å", "AlInN₂'s indices are on its ordered cell's axes, and its (010) is the (10-10) face of its parent wurtzite"], "other_endings": [], "bonding": "shortest distance across 1.46 Å (N–B, the film's atom first); contacts within 1.17 times their covalent radii and 0.7 Å of both atoms' shortest: N–B 5.8 per nm² at 1.46–1.71 Å, In–B 5.8 per nm² at 2.18–2.61 Å, N–Mg 1.9 per nm² at 2.28 Å, In–Mg 3.9 per nm² at 2.79–2.80 Å", "structure": {"cell_A": [[5.476, 0.0, 0.0], [0.0, 9.484, 0.0], [0.0, 0.0, 56.0]], "symbols": "Mg B B B B B B N B B B B B B N B B B B B B Mg Mg B B B B B B N B B B B B B N B B B B B B Mg Mg B B B B B B N B B B B B B N B B B B B B Mg Mg B B B B B B N B B B B B B N B B B B B B Mg Mg B B B B B B N B B B B B B N B B B B B B Mg Mg B B B B B B N B B B B B B N B B B B B B Mg In N Al N N Al N In In N Al N N Al N In In N Al N N Al N In In N Al N N Al N In In N Al N N Al N In In N Al N N Al N In In N Al N N Al N In In N Al N N Al N In In N Al N N Al N In In N Al N N Al N In In N Al N N Al N In In N Al N N Al N In", "substrate_atoms": 132, "positions_from_the_learned_potential_A": [[2.71, 4.75, 7.25], [3.55, 2.05, 7.35], [1.94, 2.05, 7.36], [2.74, 0.66, 7.36], [4.6, 2.66, 8.5], [0.87, 2.66, 8.5], [0.0, 4.17, 8.5], [2.74, 4.74, 9.32], [1.45, 4.0, 9.59], [4.03, 4.0, 9.59], [0.0, 1.49, 9.59], [4.02, 2.32, 10.2], [1.46, 2.32, 10.2], [2.74, 0.1, 10.2], [2.74, 1.58, 10.55], [0.88, 3.67, 11.25], [4.59, 3.67, 11.25], [0.0, 2.14, 11.25], [1.87, 4.24, 12.5], [3.61, 4.24, 12.5], [-0.0, 1.01, 12.5], [2.74, 1.58, 12.64], [5.48, 3.16, 13.8], [0.87, 0.5, 13.95], [4.6, 0.5, 13.95], [2.74, 3.74, 13.95], [1.85, 1.07, 15.2], [3.62, 1.07, 15.2], [2.74, 2.6, 15.2], [5.48, 3.16, 15.89], [4.19, 2.42, 16.23], [1.28, 2.42, 16.23], [5.48, 4.64, 16.23], [1.28, 0.74, 16.87], [4.19, 0.74, 16.87], [2.74, 3.26, 16.87], [0.0, 0.0, 17.21], [3.62, 2.09, 17.9], [1.85, 2.09, 17.9], [2.74, 0.56, 17.9], [4.6, 2.66, 19.16], [0.87, 2.66, 19.16], [-0.0, 4.17, 19.16], [0.0, 0.0, 19.3], [2.74, 1.58, 20.46], [0.87, 3.66, 20.6], [4.6, 3.66, 20.6], [5.48, 2.16, 20.6], [1.86, 4.24, 21.85], [3.62, 4.22, 21.85], [0.0, 1.02, 21.85], [2.72, 1.58, 22.55], [1.45, 0.84, 22.93], [4.02, 0.85, 22.87], [2.74, 3.05, 22.91], [1.29, 3.91, 23.5], [4.18, 3.86, 23.52], [0.01, 1.68, 23.54], [0.01, 3.16, 23.78], [0.86, 0.5, 24.63], [4.52, 0.57, 24.55], [2.73, 3.67, 24.63], [1.82, 0.64, 26.05], [3.47, 1.03, 25.8], [2.64, 2.58, 26.05], [0.5, 3.59, 25.71], [5.45, 0.01, 7.25], [0.81, 6.79, 7.35], [4.67, 6.79, 7.36], [0.0, 5.4, 7.36], [1.87, 7.4, 8.5], [3.61, 7.4, 8.5], [2.74, 8.91, 8.5], [0.0, 9.48, 9.32], [4.19, 8.74, 9.59], [1.29, 8.74, 9.59], [2.74, 6.23, 9.59], [1.28, 7.06, 10.2], [4.19, 7.06, 10.2], [0.0, 4.84, 10.2], [0.0, 6.32, 10.55], [3.62, 8.41, 11.25], [1.86, 8.41, 11.25], [2.74, 6.89, 11.25], [4.6, 8.98, 12.5], [0.87, 8.98, 12.5], [2.74, 5.75, 12.5], [0.0, 6.32, 12.64], [2.74, 7.9, 13.8], [3.61, 5.25, 13.95], [1.87, 5.25, 13.95], [-0.0, 8.48, 13.95], [4.59, 5.81, 15.2], [0.89, 5.81, 15.2], [5.48, 7.35, 15.2], [2.74, 7.9, 15.89], [1.45, 7.16, 16.23], [4.02, 7.16, 16.23], [2.74, 9.39, 16.23], [4.02, 5.48, 16.87], [1.45, 5.48, 16.87], [0.0, 8.0, 16.87], [2.74, 4.74, 17.21], [0.89, 6.83, 17.9], [4.59, 6.83, 17.9], [5.48, 5.3, 17.9], [1.87, 7.4, 19.16], [3.61, 7.4, 19.16], [2.74, 8.91, 19.16], [2.74, 4.74, 19.3], [5.48, 6.32, 20.46], [3.61, 8.41, 20.6], [1.87, 8.41, 20.6], [2.74, 6.9, 20.6], [4.59, 8.98, 21.84], [0.88, 8.98, 21.84], [2.74, 5.76, 21.85], [0.0, 6.32, 22.56], [4.19, 5.56, 22.88], [1.3, 5.59, 22.93], [5.46, 7.81, 22.88], [3.99, 8.67, 23.49], [1.44, 8.65, 23.5], [2.76, 6.41, 23.52], [2.73, 7.9, 23.79], [3.69, 5.2, 24.56], [1.93, 5.29, 24.66], [5.42, 8.51, 24.53], [4.79, 5.75, 25.7], [1.03, 5.94, 26.02], [5.4, 7.19, 25.51], [2.41, 7.84, 25.8], [1.06, 6.23, 48.55], [4.51, 6.22, 48.75], [4.01, 7.8, 47.92], [2.12, 7.81, 47.66], [4.87, 7.81, 46.16], [1.28, 7.81, 45.93], [1.85, 6.22, 45.07], [4.04, 6.22, 45.02], [1.28, 6.23, 43.0], [4.57, 6.22, 42.93], [4.02, 7.8, 42.03], [2.13, 7.81, 41.86], [4.87, 7.81, 40.34], [1.28, 7.8, 40.17], [1.83, 6.22, 39.27], [4.02, 6.23, 39.2], [1.28, 6.23, 37.19], [4.57, 6.22, 37.12], [4.02, 7.8, 36.21], [2.13, 7.81, 36.04], [4.87, 7.81, 34.53], [1.28, 7.8, 34.36], [1.83, 6.22, 33.46], [4.02, 6.23, 33.39], [1.29, 6.22, 31.36], [4.57, 6.23, 31.32], [4.02, 7.82, 30.44], [2.14, 7.82, 30.17], [4.9, 7.8, 28.82], [1.25, 7.81, 28.52], [1.72, 6.25, 27.47], [4.02, 6.2, 27.72], [1.06, 9.39, 48.55], [4.51, 9.38, 48.75], [4.01, 1.48, 47.92], [2.12, 1.48, 47.66], [4.87, 1.48, 46.16], [1.28, 1.48, 45.93], [1.85, 9.39, 45.07], [4.04, 9.39, 45.02], [1.28, 9.39, 43.0], [4.57, 9.38, 42.93], [4.02, 1.48, 42.03], [2.13, 1.49, 41.86], [4.87, 1.49, 40.34], [1.28, 1.48, 40.17], [1.83, 9.38, 39.27], [4.02, 9.39, 39.2], [1.28, 9.39, 37.19], [4.57, 9.38, 37.12], [4.02, 1.48, 36.21], [2.13, 1.49, 36.04], [4.87, 1.49, 34.53], [1.28, 1.48, 34.36], [1.83, 9.38, 33.46], [4.02, 9.39, 33.39], [1.29, 9.39, 31.38], [4.59, 9.37, 31.35], [4.06, 1.47, 30.48], [2.19, 1.48, 30.22], [5.0, 1.49, 28.9], [1.34, 1.5, 28.56], [1.44, 9.45, 27.36], [4.58, 9.41, 27.46], [1.06, 3.06, 48.55], [4.51, 3.06, 48.75], [4.01, 4.64, 47.92], [2.12, 4.64, 47.66], [4.87, 4.64, 46.16], [1.28, 4.64, 45.93], [1.85, 3.06, 45.07], [4.04, 3.06, 45.02], [1.28, 3.06, 43.0], [4.57, 3.06, 42.93], [4.02, 4.64, 42.03], [2.13, 4.65, 41.86], [4.87, 4.65, 40.34], [1.28, 4.64, 40.17], [1.83, 3.06, 39.27], [4.02, 3.07, 39.2], [1.28, 3.06, 37.19], [4.57, 3.06, 37.12], [4.02, 4.64, 36.21], [2.13, 4.65, 36.04], [4.87, 4.65, 34.53], [1.28, 4.64, 34.36], [1.83, 3.06, 33.46], [4.02, 3.07, 33.39], [1.3, 3.07, 31.37], [4.59, 3.06, 31.35], [4.05, 4.63, 30.46], [2.16, 4.64, 30.16], [4.93, 4.62, 28.82], [1.32, 4.65, 28.48], [1.83, 3.02, 27.42], [4.17, 2.98, 27.7]], "relaxed_positions_A": [[2.71, 4.75, 7.25], [3.55, 2.05, 7.35], [1.94, 2.05, 7.36], [2.74, 0.66, 7.36], [4.6, 2.66, 8.5], [0.87, 2.66, 8.5], [0.0, 4.17, 8.5], [2.74, 4.74, 9.32], [1.45, 4.0, 9.59], [4.03, 4.0, 9.59], [0.0, 1.49, 9.59], [4.02, 2.32, 10.2], [1.46, 2.32, 10.2], [2.74, 0.1, 10.2], [2.74, 1.58, 10.55], [0.88, 3.67, 11.25], [4.59, 3.67, 11.25], [0.0, 2.14, 11.25], [1.87, 4.24, 12.5], [3.61, 4.24, 12.5], [0.0, 1.01, 12.5], [2.74, 1.58, 12.64], [5.48, 3.16, 13.8], [0.87, 0.5, 13.95], [4.6, 0.5, 13.95], [2.74, 3.74, 13.95], [1.85, 1.07, 15.2], [3.62, 1.07, 15.2], [2.74, 2.6, 15.2], [5.48, 3.16, 15.89], [4.19, 2.42, 16.23], [1.28, 2.42, 16.23], [5.48, 4.64, 16.23], [1.28, 0.74, 16.87], [4.19, 0.74, 16.87], [2.74, 3.26, 16.87], [0.0, 0.0, 17.21], [3.62, 2.09, 17.9], [1.85, 2.09, 17.9], [2.74, 0.56, 17.9], [4.6, 2.66, 19.16], [0.87, 2.66, 19.16], [0.0, 4.17, 19.16], [0.0, 0.0, 19.3], [2.74, 1.58, 20.46], [0.87, 3.66, 20.6], [4.6, 3.66, 20.6], [5.48, 2.16, 20.6], [1.85, 4.24, 21.85], [3.62, 4.22, 21.85], [0.01, 1.03, 21.86], [2.73, 1.59, 22.54], [1.46, 0.85, 22.9], [4.03, 0.86, 22.87], [2.73, 3.06, 22.89], [1.28, 3.91, 23.5], [4.18, 3.88, 23.53], [0.02, 1.69, 23.55], [0.0, 3.17, 23.8], [0.89, 0.48, 24.62], [4.53, 0.57, 24.56], [2.69, 3.67, 24.61], [1.79, 0.51, 26.13], [3.54, 1.14, 25.86], [2.61, 2.61, 26.06], [0.44, 3.7, 25.7], [5.45, 0.01, 7.25], [0.81, 6.79, 7.35], [4.67, 6.79, 7.36], [0.0, 5.4, 7.36], [1.87, 7.4, 8.5], [3.61, 7.4, 8.5], [2.74, 8.91, 8.5], [0.0, 9.48, 9.32], [4.19, 8.74, 9.59], [1.29, 8.74, 9.59], [2.74, 6.23, 9.59], [1.28, 7.06, 10.2], [4.19, 7.06, 10.2], [0.0, 4.84, 10.2], [0.0, 6.32, 10.55], [3.62, 8.41, 11.25], [1.86, 8.41, 11.25], [2.74, 6.89, 11.25], [4.6, 8.98, 12.5], [0.87, 8.98, 12.5], [2.74, 5.75, 12.5], [0.0, 6.32, 12.64], [2.74, 7.9, 13.8], [3.61, 5.25, 13.95], [1.87, 5.25, 13.95], [0.0, 8.48, 13.95], [4.59, 5.81, 15.2], [0.89, 5.81, 15.2], [5.48, 7.35, 15.2], [2.74, 7.9, 15.89], [1.45, 7.16, 16.23], [4.02, 7.16, 16.23], [2.74, 9.39, 16.23], [4.02, 5.48, 16.87], [1.45, 5.48, 16.87], [0.0, 8.0, 16.87], [2.74, 4.74, 17.21], [0.89, 6.83, 17.9], [4.59, 6.83, 17.9], [5.48, 5.3, 17.9], [1.87, 7.4, 19.16], [3.61, 7.4, 19.16], [2.74, 8.91, 19.16], [2.74, 4.74, 19.3], [5.48, 6.32, 20.46], [3.61, 8.41, 20.6], [1.87, 8.41, 20.6], [2.74, 6.9, 20.6], [4.59, 8.99, 21.84], [0.88, 8.99, 21.85], [2.74, 5.75, 21.84], [-0.01, 6.33, 22.55], [4.19, 5.57, 22.87], [1.28, 5.59, 22.9], [5.46, 7.82, 22.88], [4.0, 8.68, 23.5], [1.45, 8.66, 23.51], [2.75, 6.42, 23.48], [2.73, 7.9, 23.78], [3.66, 5.22, 24.57], [1.89, 5.29, 24.62], [5.43, 8.5, 24.54], [4.72, 5.78, 25.78], [1.0, 5.94, 26.02], [5.5, 7.19, 25.52], [2.71, 7.37, 25.72], [1.02, 6.12, 48.61], [4.47, 6.12, 48.8], [3.97, 7.7, 47.97], [2.08, 7.7, 47.71], [4.83, 7.7, 46.22], [1.24, 7.7, 45.98], [1.81, 6.12, 45.13], [4.0, 6.12, 45.08], [1.24, 6.12, 43.05], [4.53, 6.12, 42.98], [3.98, 7.7, 42.08], [2.09, 7.71, 41.91], [4.83, 7.71, 40.4], [1.24, 7.7, 40.23], [1.79, 6.12, 39.33], [3.98, 6.13, 39.26], [1.24, 6.12, 37.24], [4.53, 6.12, 37.17], [3.98, 7.7, 36.27], [2.09, 7.71, 36.1], [4.83, 7.71, 34.59], [1.24, 7.7, 34.42], [1.79, 6.12, 33.52], [3.98, 6.13, 33.45], [1.26, 6.12, 31.38], [4.54, 6.12, 31.37], [3.99, 7.72, 30.48], [2.11, 7.72, 30.2], [4.86, 7.71, 28.86], [1.22, 7.7, 28.52], [1.71, 6.13, 27.57], [3.99, 6.05, 27.82], [1.02, 9.28, 48.61], [4.47, 9.28, 48.8], [3.97, 1.38, 47.97], [2.08, 1.38, 47.71], [4.83, 1.38, 46.22], [1.24, 1.38, 45.98], [1.81, 9.28, 45.13], [4.0, 9.28, 45.08], [1.24, 9.29, 43.05], [4.53, 9.28, 42.98], [3.98, 1.38, 42.08], [2.09, 1.39, 41.91], [4.83, 1.39, 40.4], [1.24, 1.38, 40.23], [1.79, 9.28, 39.33], [3.98, 9.29, 39.26], [1.24, 9.29, 37.24], [4.53, 9.28, 37.17], [3.98, 1.38, 36.27], [2.09, 1.39, 36.1], [4.83, 1.39, 34.59], [1.24, 1.38, 34.42], [1.79, 9.28, 33.52], [3.98, 9.29, 33.45], [1.26, 9.28, 31.4], [4.56, 9.26, 31.41], [4.05, 1.36, 30.52], [2.18, 1.38, 30.25], [5.0, 1.36, 28.96], [1.33, 1.4, 28.58], [1.41, 9.36, 27.38], [4.48, 9.3, 27.49], [1.02, 2.96, 48.61], [4.47, 2.96, 48.8], [3.97, 4.54, 47.97], [2.08, 4.54, 47.71], [4.83, 4.54, 46.22], [1.24, 4.54, 45.98], [1.81, 2.96, 45.13], [4.0, 2.96, 45.08], [1.24, 2.96, 43.05], [4.53, 2.96, 42.98], [3.98, 4.54, 42.08], [2.09, 4.55, 41.91], [4.83, 4.55, 40.4], [1.24, 4.54, 40.23], [1.79, 2.96, 39.33], [3.98, 2.96, 39.26], [1.24, 2.96, 37.24], [4.53, 2.96, 37.17], [3.98, 4.54, 36.27], [2.09, 4.55, 36.1], [4.83, 4.55, 34.59], [1.24, 4.54, 34.42], [1.79, 2.96, 33.52], [3.98, 2.96, 33.45], [1.26, 2.95, 31.4], [4.56, 2.95, 31.42], [4.02, 4.51, 30.52], [2.14, 4.52, 30.21], [4.91, 4.45, 28.9], [1.28, 4.55, 28.52], [1.78, 2.93, 27.39], [4.18, 2.85, 27.73]], "largest_force_eV_per_A": 0.038}, "notes_on_the_results": {"warnings": ["Alone, the slab of MgB₉N has states deep in its gap, as a face that isn't fully reconstructed does. Its bare levels, the dipole and the work may therefore be far from a real surface's, and so may the line-up where the crystals hardly bond.", "The joined cell has next to no gap in r²SCAN, so the offsets depend on how the states there are filled."]}, "run_times": ["structure search with the learned potential PET-MAD and D3 (228 atoms): 506 s on 16 vCPUs (AMD EPYC).", "r²SCAN+rVV10 potentials and edges of a bulk crystal in our DFT code, 2 runs (8 to 22 atoms): 4 to 5 s each on 16 vCPUs (AMD EPYC).", "HSE06 band edges of a bulk crystal in our DFT code, 2 runs (8 to 22 atoms): 9 to 10 s each on 16 vCPUs (AMD EPYC, Intel Xeon).", "r²SCAN+rVV10 relaxation of a slab in our DFT code, 4 runs (96 to 228 atoms): 80 to 1,412 s each on 16 vCPUs (AMD EPYC, Intel Xeon).", "r²SCAN+rVV10 single point of a slab in our DFT code, 3 runs (96 to 228 atoms): 17 to 162 s each on 16 vCPUs (AMD EPYC, Intel Xeon)."]}